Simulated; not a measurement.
{"material": "R3m NiS(10-11) on P-42₁m BaS₃(001)", "family": "metals on semiconductors and insulators", "design": {"substrate": "BaS3", "film": "NiS", "fit": 1}, "method": "One abrupt interface between two stoichiometric slabs in vacuum, at 0 K, with the film strained to the substrate. Indices are on the axes of each space group's standard setting. Each crystal was relaxed beforehand in r²SCAN+rVV10 in VASP. The learned potential PET-MAD ranked its faces and endings, and with D3 chose the arrangement, and but for magnetic metals and some other magnets set the film's thinning and inner displacements and each slab's far face, which DFT holds as they are. r²SCAN+rVV10 in our DFT code (PAW, 480 eV, dipole correction) relaxed up to 6 Å on each side of the interface, and the same atoms of each slab alone, for up to three pairs of endings. The values are those of the pair with the highest work of separation less the cost of its two cuts, which is the potential's less what the bare slabs gain in DFT. Band edges are those of the unstrained bulk crystals in HSE06, plus any spin–orbit shift from r²SCAN in VASP, lined up by the atoms' potentials in each slab's middle, and followed to the interface along any field there.", "check_against_measurements": {"summary": "The barriers were compared with published measurements on 249 pairs, whatever face was measured and with a pair's two barriers related by its measured gap, and were 0.45 eV off for electrons and 0.53 for holes (root mean square), with the largest misses on wide gaps. Their differences between two substrates under one metal beat predicting none, though for electrons only narrowly without the gaps of over 5 eV, but those between two metals on one substrate didn't: they were 0.44 eV off against 0.38, though 70% of those measured at 0.2 eV or more had the right sign. The works were compared with those of 62 pairs, mostly from liquid drops on ceramics or glass and then raised by 28% (the median by which the solid metals' calculated surface energies exceed their liquids' measured surface tensions), and were 0.76 J/m² too high on average, most of all on nitrides, SiC and diamond, and their differences were worse than predicting none (1.04 against 0.54 J/m²). The dipole is unchecked. Where two metals' barriers were calculated to differ by 0.65 eV or more, the measured difference was typically a third of that, so a ranking of metals is the calculation's, and may not hold in real contacts. The 25 electron barriers that were calculated at 0.6 eV or less, with 1.5 eV or more for holes, were 0.5 eV too low on average. About a fifth of the library was added after this comparison: most of its magnets, ordered alloys and semimetals, every crystal of over 24 atoms, and those with Pr, Nd or a noble gas. Eleven electron barriers with those metals, seven of them Cr's, were then 0.77 eV off, or 0.43 without Cr on BN, which was 2.2 eV too low. Three more were stopped unfinished.", "properties": {"electron barrier": {"bar": "missed, with an error in a change of substrate of 0.63 eV, against a bar of 0.40 and 1.31 for predicting no change", "least_change_taken_as_resolved": "0.65 eV"}, "hole barrier": {"bar": "missed, with an error in a change of substrate of 0.80 eV, against a bar of 0.40 and 1.71 for predicting no change", "least_change_taken_as_resolved": "0.8 eV"}}, "failed": {"a barrier's change between two metals on one substrate": "an error of 0.44 eV, against a bar of 0.40 and 0.38 for predicting no change", "work of separation": "an error in a change of 1.04 J/m², against a bar of 0.45 and 0.54 for predicting no change"}}, "known_limit": "Against measurements of liquid metals on crystals with a gap, this method's works of separation did worse than predicting no change. They are those of ideal, clean faces, and can be many times the measured ones, above all on diamond, SiC and nitrides.", "warnings": ["Nothing tests how far the two crystals would react in time, or whether this interface could be grown. Other faces, endings or oxygen contents can give very different values."], "caution": "Some of these results are doubtful; see the notes after them.", "substrate": {"formula": "BaS3", "space_group": "P-42_1m", "lattice_lengths_A": [6.869, 6.869, 4.164], "face": "(001)", "cells_in_the_ending": 1, "outer_planes_before_relaxing": "S₂, S at 1.1 Å, Ba₂ at 2.0 Å, S at 2.9 Å (the cut goes through a plane of S₄, and leaves it partly filled, with S₂)", "on_the_relaxed_bare_face": "each element's outermost atom lies at a depth of 0.0 Å for S and 1.8 Å for Ba", "hse06_gap_eV": 2.45, "r2scan_rvv10_gap_without_spin_orbit_coupling_eV": 1.77, "spin_orbit_coupling_included": true, "bare_ionisation_energy_eV": 6.48, "bare_electron_affinity_eV": 4.03}, "film": {"formula": "NiS", "space_group": "R3m", "lattice_lengths_A": [9.471, 9.471, 3.118], "face": "(10-11)", "cells_in_the_ending": 1, "outer_planes_before_relaxing": "S, Ni at 0.4 Å, Ni₂ at 1.1 Å, S₂ at 1.9 Å", "on_the_relaxed_bare_face": "each element's outermost atom lies at a depth of 0.0 Å for S and 1.3 Å for Ni", "note": "The lattice lengths are the unstrained crystal's, and the bare levels the strained film's.", "bare_work_function_eV": 5.46}, "fit": "5 cells of NiS(10-11) on 3 of BaS₃(001), with [1-210] along [110], in 141.5 Å² and 240 atoms; the film is strained by +2.6% and −0.4% in the plane and −0.8% along its normal", "values": {"electron_barrier_eV": 1.37, "hole_barrier_eV": 1.08, "work_of_separation_J_per_m2": 0.69, "shortest_distance_across_A": 2.17, "interface_dipole_eV": 0.06}, "standard_errors": {}, "definitions": {"electron_barrier_eV": "The substrate's conduction edge less the Fermi level.", "hole_barrier_eV": "The Fermi level less the substrate's valence edge.", "work_of_separation_J_per_m2": "The energy to part the interface into two relaxed slabs, with the film still strained.", "shortest_distance_across_A": "The shortest distance between an atom of the substrate and one of the film.", "interface_dipole_eV": "How far joining raises the film's levels against the substrate's, from where a common vacuum level puts them."}, "search": ["the learned potential PET-MAD, with D3's dispersion, relaxed 32 placings, and has a work of separation of 0.74 J/m² for this one", "BaS₃ ends, before relaxing and in one cell of its face, in S₂, S at 1.1 Å, Ba₂ at 2.0 Å, S at 2.9 Å (the cut goes through a plane of S₄, and leaves it partly filled, with S₂)", "NiS ends, before relaxing and in one cell of its face, in S, Ni at 0.4 Å, Ni₂ at 1.1 Å, S₂ at 1.9 Å"], "other_endings": [], "bonding": "shortest distance across 2.17 Å (Ni–S, the film's atom first); contacts within 1.17 times their covalent radii and 0.7 Å of both atoms' shortest: Ni–S 7.1 per nm² at 2.17–2.57 Å, S–Ba 4.2 per nm² at 3.10–3.73 Å", "structure": {"cell_A": [[6.869, 6.869, 0.0], [-13.738, 6.869, 0.0], [0.0, 0.0, 46.08]], "symbols": "S S S Ba Ba S S S S S S Ba Ba S S S S S S Ba Ba S S S S S S Ba Ba S S S S S S Ba Ba S S S S S S Ba Ba S S S S S S Ba Ba S S S S S S Ba Ba S S S S S S Ba Ba S S S S S S Ba Ba S S S S S S Ba Ba S S S S S S Ba Ba S S S S S S Ba Ba S S S S S S Ba Ba S S S S S S Ba Ba S S S S S Ni Ni Ni S S S Ni Ni Ni S S S Ni Ni Ni S S S Ni Ni Ni S S S Ni Ni Ni S S S Ni Ni Ni S S S Ni Ni Ni S S S Ni Ni Ni S S S Ni Ni Ni S S S Ni Ni Ni S S S Ni Ni Ni S S S Ni Ni Ni S S S Ni Ni Ni S S S Ni Ni Ni S S S Ni Ni Ni S S S Ni Ni Ni S S S Ni Ni Ni S S S Ni Ni Ni S S S Ni Ni Ni S S S Ni Ni Ni S", "substrate_atoms": 120, "positions_from_the_learned_potential_A": [[-5.67, 11.52, 7.03], [-1.22, 9.1, 7.02], [-6.88, 10.31, 8.19], [-6.87, 6.88, 8.88], [-3.44, 10.31, 8.88], [-3.43, 6.87, 9.75], [-4.67, 8.11, 10.86], [-9.06, 5.63, 10.85], [-5.63, 11.54, 11.11], [-1.25, 9.06, 11.12], [-6.87, 10.3, 12.23], [-6.87, 6.87, 13.09], [-3.43, 10.3, 13.09], [-3.43, 6.87, 13.96], [-4.67, 8.1, 15.08], [-9.07, 5.64, 15.08], [-5.64, 11.53, 15.27], [-1.23, 9.07, 15.27], [-6.87, 10.3, 16.39], [-6.87, 6.87, 17.26], [-3.43, 10.3, 17.26], [-3.43, 6.87, 18.12], [-4.67, 8.1, 19.24], [-9.07, 5.64, 19.24], [-5.64, 11.53, 19.43], [-1.23, 9.07, 19.43], [-6.87, 10.3, 20.56], [-6.87, 6.87, 21.42], [-3.43, 10.3, 21.42], [-3.45, 6.91, 22.23], [-4.74, 8.1, 23.34], [-9.05, 5.59, 23.32], [-5.71, 11.54, 23.55], [-1.31, 9.08, 23.63], [-6.9, 10.22, 24.62], [-7.01, 6.8, 25.79], [-3.58, 10.35, 25.56], [-3.83, 7.21, 26.11], [-6.3, 10.87, 27.57], [-9.39, 5.71, 27.81], [1.2, 4.65, 7.03], [-8.09, 9.1, 7.02], [-0.01, 3.44, 8.19], [-0.0, 0.01, 8.88], [3.43, 3.44, 8.88], [-10.3, 6.87, 9.75], [-11.54, 8.11, 10.86], [4.67, 5.63, 10.85], [1.24, 4.68, 11.11], [-8.11, 9.06, 11.12], [-0.0, 3.43, 12.23], [0.0, 0.0, 13.09], [3.43, 3.43, 13.09], [-10.3, 6.87, 13.96], [-11.53, 8.1, 15.08], [4.67, 5.64, 15.08], [1.23, 4.67, 15.27], [-8.1, 9.07, 15.27], [-0.0, 3.43, 16.39], [0.0, 0.0, 17.26], [3.43, 3.43, 17.26], [-10.3, 6.87, 18.12], [-11.53, 8.1, 19.24], [4.67, 5.64, 19.24], [1.23, 4.67, 19.43], [-8.1, 9.07, 19.43], [-0.0, 3.43, 20.56], [0.0, 0.0, 21.42], [3.43, 3.43, 21.42], [-10.31, 6.84, 22.26], [-11.52, 8.09, 23.43], [4.69, 5.68, 23.49], [1.31, 4.65, 23.75], [-8.1, 8.94, 23.52], [0.03, 3.49, 24.91], [-13.52, 6.89, 25.73], [-10.06, 10.2, 25.64], [-10.3, 6.68, 26.24], [1.67, 2.28, 27.71], [3.61, 5.89, 27.69], [-5.67, 4.65, 7.03], [-1.22, 2.23, 7.02], [-0.01, 10.31, 8.19], [-0.0, 6.88, 8.88], [-3.44, 3.44, 8.88], [3.44, 6.87, 9.75], [2.2, 8.11, 10.86], [-2.19, 5.63, 10.85], [-5.63, 4.68, 11.11], [-1.25, 2.19, 11.12], [-0.0, 10.3, 12.23], [-0.0, 6.87, 13.09], [-3.43, 3.43, 13.09], [3.43, 6.87, 13.96], [2.2, 8.1, 15.08], [-2.2, 5.64, 15.08], [-5.64, 4.67, 15.27], [-1.23, 2.2, 15.27], [-6.87, 3.43, 16.39], [-0.0, 6.87, 17.26], [-3.43, 3.43, 17.26], [3.43, 6.87, 18.12], [2.2, 8.1, 19.24], [-2.2, 5.64, 19.24], [-5.64, 4.67, 19.43], [-1.23, 2.2, 19.43], [-6.87, 3.43, 20.56], [-0.0, 6.87, 21.42], [-3.43, 3.43, 21.42], [3.44, 6.85, 22.29], [2.2, 8.16, 23.31], [-2.17, 5.67, 23.33], [-5.67, 4.66, 23.83], [-1.28, 2.28, 23.86], [-0.14, 10.3, 24.83], [0.17, 6.97, 25.53], [-3.2, 4.12, 25.87], [3.29, 7.48, 26.42], [1.95, 8.81, 27.27], [-2.3, 6.74, 27.45], [0.18, 10.17, 39.06], [-4.18, 5.8, 39.06], [-3.09, 4.24, 38.09], [1.74, 9.08, 38.09], [-5.55, 4.67, 37.67], [-3.02, 2.14, 37.35], [0.83, 9.8, 36.18], [-3.81, 5.16, 36.18], [-2.54, 3.45, 35.5], [2.54, 8.53, 35.49], [-4.84, 3.97, 34.61], [-6.41, 5.54, 34.34], [1.6, 8.93, 33.32], [-2.92, 4.32, 33.32], [-0.39, 8.12, 32.54], [-2.21, 6.34, 32.61], [-4.09, 3.21, 31.73], [-5.64, 4.75, 31.59], [2.41, 7.99, 30.37], [-2.43, 3.6, 30.11], [0.37, 7.3, 29.8], [-1.52, 5.63, 29.7], [-4.36, 2.92, 29.16], [-5.26, 4.79, 28.34], [-10.81, 7.42, 39.06], [-8.3, 9.92, 39.06], [-7.21, 8.36, 38.09], [-9.25, 6.33, 38.09], [-9.67, 8.79, 37.67], [-7.14, 6.26, 37.35], [-10.16, 7.05, 36.18], [-7.93, 9.28, 36.18], [-6.66, 7.57, 35.5], [-8.45, 5.78, 35.49], [-8.96, 8.09, 34.61], [-10.53, 9.66, 34.34], [-9.37, 6.19, 33.33], [-7.03, 8.49, 33.34], [-4.5, 12.3, 32.52], [-6.29, 10.49, 32.58], [-8.2, 7.37, 31.8], [-9.87, 8.8, 31.49], [-8.47, 5.24, 30.47], [-6.52, 7.84, 30.22], [-3.63, 11.55, 29.62], [-5.54, 9.93, 29.53], [-8.23, 6.99, 29.19], [-9.01, 8.84, 28.44], [-5.31, 8.8, 39.06], [-2.8, 11.3, 39.06], [-1.72, 9.74, 38.09], [-3.75, 7.7, 38.09], [-4.18, 10.16, 37.67], [-1.65, 7.63, 37.35], [-4.66, 8.43, 36.18], [-2.44, 10.65, 36.18], [-1.17, 8.94, 35.5], [-2.95, 7.16, 35.49], [-3.47, 9.46, 34.61], [-5.04, 11.03, 34.34], [-3.9, 7.56, 33.38], [-1.56, 9.85, 33.35], [-5.87, 6.77, 32.55], [-7.66, 4.99, 32.59], [-2.72, 8.68, 31.8], [-4.29, 10.26, 31.38], [-3.18, 6.76, 30.6], [-0.74, 9.05, 30.45], [-5.18, 6.16, 30.06], [-6.7, 4.06, 29.84], [-2.16, 8.06, 29.18], [-3.56, 9.59, 28.56], [-1.19, 4.67, 39.06], [1.32, 7.18, 39.06], [2.4, 5.62, 38.09], [0.37, 3.58, 38.09], [-0.05, 6.04, 37.67], [2.48, 3.51, 37.35], [-0.54, 4.31, 36.18], [1.68, 6.53, 36.18], [2.96, 4.82, 35.5], [1.17, 3.03, 35.49], [0.65, 5.34, 34.61], [-0.92, 6.91, 34.34], [0.19, 3.39, 33.4], [2.57, 5.73, 33.4], [-1.77, 2.59, 32.52], [3.28, 7.73, 32.58], [1.35, 4.56, 31.89], [-0.25, 6.04, 31.49], [0.97, 2.65, 30.61], [3.17, 4.99, 30.53], [-1.0, 1.95, 30.06], [4.25, 6.8, 29.62], [1.84, 3.98, 29.08], [0.37, 5.51, 28.51], [4.31, 6.05, 39.06], [-0.06, 1.68, 39.06], [-12.71, 6.99, 38.09], [-7.87, 11.82, 38.09], [5.44, 7.42, 37.67], [-5.77, 11.75, 37.35], [4.95, 5.68, 36.18], [0.31, 1.03, 36.18], [-12.16, 6.2, 35.5], [-7.08, 11.28, 35.49], [6.15, 6.71, 34.61], [-2.29, 1.42, 34.34], [-8.01, 11.64, 33.4], [-12.55, 7.1, 33.36], [3.72, 4.01, 32.54], [1.91, 2.22, 32.63], [-6.85, 12.79, 31.83], [5.22, 7.38, 31.52], [-7.23, 10.95, 30.55], [-11.65, 6.42, 30.38], [-9.22, 10.29, 30.02], [-10.98, 8.59, 29.56], [-6.29, 12.37, 29.16], [6.19, 7.2, 28.68]], "relaxed_positions_A": [[-5.67, 11.52, 7.03], [-1.22, 9.1, 7.02], [-6.88, 10.31, 8.19], [-6.87, 6.88, 8.88], [-3.44, 10.31, 8.88], [-3.43, 6.87, 9.75], [-4.67, 8.11, 10.86], [-9.06, 5.63, 10.85], [-5.63, 11.54, 11.11], [-1.25, 9.06, 11.12], [-6.87, 10.3, 12.23], [-6.87, 6.87, 13.09], [-3.43, 10.3, 13.09], [-3.43, 6.87, 13.96], [-4.67, 8.1, 15.08], [-9.07, 5.64, 15.08], [-5.64, 11.53, 15.27], [-1.23, 9.07, 15.27], [-6.87, 10.3, 16.39], [-6.87, 6.87, 17.26], [-3.43, 10.3, 17.26], [-3.43, 6.87, 18.12], [-4.67, 8.1, 19.24], [-9.07, 5.64, 19.24], [-5.64, 11.53, 19.43], [-1.23, 9.07, 19.43], [-6.87, 10.3, 20.56], [-6.87, 6.87, 21.42], [-3.43, 10.3, 21.42], [-3.46, 6.9, 22.23], [-4.74, 8.1, 23.34], [-9.05, 5.6, 23.3], [-5.7, 11.55, 23.53], [-1.32, 9.1, 23.59], [-6.91, 10.26, 24.63], [-7.02, 6.8, 25.75], [-3.59, 10.34, 25.55], [-3.8, 7.2, 26.09], [-6.36, 10.85, 27.59], [-9.4, 5.7, 27.76], [1.2, 4.65, 7.03], [-8.09, 9.1, 7.02], [-0.01, 3.44, 8.19], [-0.0, 0.01, 8.88], [3.43, 3.44, 8.88], [-10.3, 6.87, 9.75], [-11.54, 8.11, 10.86], [4.67, 5.63, 10.85], [1.24, 4.68, 11.11], [-8.11, 9.06, 11.12], [-0.0, 3.43, 12.23], [0.0, 0.0, 13.09], [3.43, 3.43, 13.09], [-10.3, 6.87, 13.96], [-11.53, 8.1, 15.08], [4.67, 5.64, 15.08], [1.23, 4.67, 15.27], [-8.1, 9.07, 15.27], [0.0, 3.43, 16.39], [0.0, 0.0, 17.26], [3.43, 3.43, 17.26], [-10.3, 6.87, 18.12], [-11.53, 8.1, 19.24], [4.67, 5.64, 19.24], [1.23, 4.67, 19.43], [-8.1, 9.07, 19.43], [0.0, 3.43, 20.56], [0.0, 0.0, 21.42], [3.43, 3.43, 21.42], [-10.31, 6.86, 22.25], [-11.53, 8.09, 23.43], [4.67, 5.69, 23.49], [1.3, 4.68, 23.73], [-8.12, 8.97, 23.54], [0.04, 3.49, 24.89], [-13.58, 6.86, 25.73], [-10.13, 10.2, 25.64], [-10.35, 6.69, 26.22], [1.62, 2.3, 27.74], [3.66, 5.96, 27.68], [-5.67, 4.65, 7.03], [-1.22, 2.23, 7.02], [-0.01, 10.31, 8.19], [-0.0, 6.88, 8.88], [-3.44, 3.44, 8.88], [3.44, 6.87, 9.75], [2.2, 8.11, 10.86], [-2.19, 5.63, 10.85], [-5.63, 4.68, 11.11], [-1.25, 2.19, 11.12], [-0.0, 10.3, 12.23], [0.0, 6.87, 13.09], [-3.43, 3.43, 13.09], [3.43, 6.87, 13.96], [2.2, 8.1, 15.08], [-2.2, 5.64, 15.08], [-5.64, 4.67, 15.27], [-1.23, 2.2, 15.27], [-6.87, 3.43, 16.39], [0.0, 6.87, 17.26], [-3.43, 3.43, 17.26], [3.43, 6.87, 18.12], [2.2, 8.1, 19.24], [-2.2, 5.64, 19.24], [-5.64, 4.67, 19.43], [-1.23, 2.2, 19.43], [-6.87, 3.43, 20.56], [0.0, 6.87, 21.42], [-3.43, 3.43, 21.42], [3.44, 6.87, 22.28], [2.19, 8.17, 23.31], [-2.18, 5.66, 23.32], [-5.66, 4.66, 23.83], [-1.27, 2.28, 23.85], [-0.14, 10.29, 24.81], [0.1, 6.98, 25.5], [-3.2, 4.07, 25.88], [3.25, 7.52, 26.4], [1.88, 8.8, 27.29], [-2.31, 6.71, 27.47], [0.2, 10.14, 39.11], [-4.16, 5.77, 39.11], [-3.08, 4.21, 38.14], [1.76, 9.05, 38.14], [-5.54, 4.64, 37.72], [-3.01, 2.1, 37.39], [0.85, 9.77, 36.22], [-3.8, 5.12, 36.23], [-2.53, 3.42, 35.54], [2.56, 8.5, 35.54], [-4.83, 3.93, 34.66], [-6.4, 5.51, 34.39], [1.62, 8.94, 33.32], [-2.92, 4.32, 33.31], [-0.38, 8.11, 32.58], [-2.18, 6.33, 32.64], [-4.02, 3.19, 31.71], [-5.6, 4.74, 31.6], [2.41, 8.0, 30.35], [-2.41, 3.6, 30.0], [0.36, 7.28, 29.8], [-1.5, 5.62, 29.65], [-4.4, 2.96, 29.15], [-5.3, 4.83, 28.41], [-10.79, 7.39, 39.11], [-8.29, 9.89, 39.11], [-7.2, 8.33, 38.14], [-9.23, 6.3, 38.14], [-9.66, 8.76, 37.72], [-7.13, 6.23, 37.39], [-10.14, 7.02, 36.22], [-7.92, 9.25, 36.23], [-6.65, 7.54, 35.54], [-8.44, 5.75, 35.54], [-8.95, 8.06, 34.66], [-10.52, 9.63, 34.39], [-9.35, 6.18, 33.34], [-7.03, 8.47, 33.3], [-4.49, 12.27, 32.54], [-6.28, 10.48, 32.59], [-8.15, 7.31, 31.75], [-9.84, 8.79, 31.49], [-8.48, 5.29, 30.46], [-6.52, 7.87, 30.07], [-3.62, 11.54, 29.6], [-5.55, 9.92, 29.52], [-8.21, 6.98, 29.07], [-9.02, 8.82, 28.38], [-5.3, 8.76, 39.11], [-2.79, 11.27, 39.11], [-1.7, 9.71, 38.14], [-3.74, 7.67, 38.14], [-4.16, 10.13, 37.72], [-1.63, 7.6, 37.39], [-4.65, 8.4, 36.22], [-2.42, 10.62, 36.23], [-1.15, 8.91, 35.54], [-2.94, 7.12, 35.54], [-3.46, 9.43, 34.66], [-5.03, 11.0, 34.39], [-3.88, 7.55, 33.4], [-1.56, 9.84, 33.35], [-5.84, 6.72, 32.63], [-7.64, 4.97, 32.6], [-2.69, 8.69, 31.81], [-4.28, 10.27, 31.4], [-3.15, 6.72, 30.62], [-0.71, 9.04, 30.46], [-5.17, 6.2, 30.12], [-6.72, 4.06, 29.87], [-2.13, 8.04, 29.18], [-3.55, 9.57, 28.55], [-1.18, 4.64, 39.11], [1.33, 7.15, 39.11], [2.42, 5.58, 38.14], [0.38, 3.55, 38.14], [-0.04, 6.01, 37.72], [2.49, 3.48, 37.39], [-0.53, 4.27, 36.22], [1.7, 6.5, 36.23], [2.97, 4.79, 35.54], [1.18, 3.0, 35.54], [0.67, 5.31, 34.66], [-0.9, 6.88, 34.39], [0.22, 3.37, 33.43], [2.56, 5.72, 33.39], [-1.74, 2.57, 32.59], [3.3, 7.72, 32.6], [1.38, 4.54, 31.89], [-0.25, 6.02, 31.51], [0.98, 2.64, 30.63], [3.25, 4.99, 30.53], [-1.0, 1.94, 30.03], [4.25, 6.88, 29.65], [1.89, 3.97, 29.11], [0.42, 5.49, 28.51], [4.32, 6.02, 39.11], [-0.04, 1.65, 39.11], [-12.69, 6.96, 38.14], [-7.86, 11.79, 38.14], [5.45, 7.39, 37.72], [-5.75, 11.72, 37.39], [4.97, 5.65, 36.22], [0.32, 1.0, 36.23], [-12.14, 6.17, 35.54], [-7.06, 11.25, 35.54], [6.16, 6.68, 34.66], [-2.28, 1.38, 34.39], [-8.0, 11.62, 33.42], [-12.54, 7.08, 33.37], [3.72, 4.0, 32.58], [1.93, 2.2, 32.65], [-6.86, 12.79, 31.88], [5.25, 7.41, 31.56], [-7.24, 10.96, 30.57], [-11.59, 6.43, 30.35], [-9.2, 10.25, 29.97], [-10.98, 8.57, 29.55], [-6.21, 12.34, 29.15], [6.2, 7.13, 28.71]], "largest_force_eV_per_A": 0.019}, "notes_on_the_results": {"warnings": ["BaS₃'s bare levels, and so the dipole, are those of its partly filled plane, and may be far from a real surface's. So may the line-up, where the crystals hardly bond.", "The joined cell has rearranged, moving an atom of S in BaS₃ by 3.2 Å and an atom of Ni in NiS by 1.3 Å, and another search could end elsewhere.", "The crystals have begun to react or mix, and the values include that. These atoms have lost at least half of their shortest bonds to their own crystal, and are bonded to the other: 2 S of BaS₃ (from S to Ni).", "Alone, the slab of NiS has rearranged, moving an atom of Ni by 2.0 Å. Its bare levels are that slab's, and the work is measured against it."]}, "run_times": ["structure search with the learned potential PET-MAD and D3 (240 atoms): 620 s on 16 vCPUs (AMD EPYC).", "r²SCAN+rVV10 potentials and edges of a bulk crystal in our DFT code (8 atoms): 10 s on 16 vCPUs (Intel Xeon).", "HSE06 band edges of a bulk crystal in our DFT code (8 atoms): 15 s on 16 vCPUs (Intel Xeon).", "r²SCAN+rVV10 relaxation of a slab in our DFT code, 3 runs (120 to 240 atoms): 117 to 842 s each on 16 vCPUs (AMD EPYC).", "r²SCAN+rVV10 single point of a slab in our DFT code (240 atoms): 436 s on 60 vCPUs (Intel Xeon).", "r²SCAN+rVV10 single point of a slab in our DFT code, 2 runs (120 atoms): 84 to 137 s each on 16 vCPUs (AMD EPYC)."]}